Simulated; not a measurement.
{"film": "amorphous In–Zn oxide (In:Zn = 1:3)", "defect": "an added N₂ molecule", "method": "Plane-wave PAW DFT in our DFT code, at the one k-point (¼, ¼, ¼) and at the film's own fixed lattice. r²SCAN found the structures, with the middle of a smooth cutoff at 330 eV in the searches and then at 540 eV. HSE06, DD-PBE0 and HISS are single points at those structures, at 510 eV. DD-PBE0 has 1/ε∞ = 0.252 of exact exchange, by the film's calculated ε∞, and HISS is a double range-separated hybrid. An even number of electrons was relaxed without spin, and then tested for a lower magnetic state in r²SCAN, but not in the hybrids. \"HSE06, relaxed\" is no single point, but has each structure converged again in HSE06. At each charge DFT relaxed starting structures about the site. Where a first round of those gave a form of the wanted sort, with an even number of electrons, a learned potential proposed more. The lowest form of that sort was taken, which needn't be the lowest in the cell. Where hops were searched, it then settled, step by step, into any lower minimum that it reaches with its charge kept, either over less than 0.2 eV or, if that minimum is no hop away, by a way no higher than its lowest hop. The film wasn't annealed about it. Only whole, neutral N₂ was searched. The first starts lay within about 3.5 Å of the chosen O, and were followed wherever they relaxed to. No dispersion correction was added, which would lower a molecule's energy in the film. Its turning and rattling are treated as harmonic vibrations, which is crude in a wide void. A formation energy counts from the free molecule at rest. A site that has no such form, as one that traps nothing, has no value. Two sites that lead to one form count once. Each quantity is over the sites that have it in all the methods shown, if there are at least four, and a method that lacks over a fifth of its sites isn't shown. Any groups are by the metals about the defect's anion, or for a level or a filling about the O that was taken out.", "film's_making": "The film is modelled by 7 cubic, periodic and stoichiometric cells of 153 atoms, with no surface and no hydrogen of their own. A learned potential cooled each from a melt, at 30 K/ps from 1,900 to 700 K, at no pressure. Most compositions were cooled more slowly, but those like this one then tend to crystallise. 3 more of this film's cells were dropped for beginning to crystallise. r²SCAN relaxed the cells to zero pressure, though a cube keeps a shear stress of about 1 GPa, and aged them: it put a vacancy (neutral, and +2) or a proton at each O, or a hydride beside each metal atom, relaxed, undid that and relaxed again, and kept any form that was over 0.04 eV lower with no O–O or metal–metal bond. A wider search can still find lower ones. A sputtered or ALD film isn't made so, and its structure may differ.", "known_errors": {"levels": "At 30 sites of ten such defects in three compositions, r²SCAN's search was repeated with up to twice the starts and other random shakes. Of their 55 forms, 51 kept their energy within 0.05 eV. The other four differed by 0.3 to 0.5 eV (20 to 35% of r²SCAN's mean gap), two each way, so a search can miss a lower form. In cells four times as large, relaxed again in r²SCAN at the lower cutoff and with no new search, 55 formation energies moved by 0.13 eV, and 39 levels by 0.12 (root mean squares; both about 9% of that gap). Those of charged added O, of two holes and of two trapped electrons moved by up to 0.5. At the same structures, 16 r²SCAN levels differed in VASP by 0.04 eV, and 47 formation energies by 0.08 (root mean squares; 3 and 6% of that gap)."}, "lab_check": {"levels": "No energy or level of this defect in an amorphous film was compared with a measurement, so those and their trends with composition are unchecked."}, "density_g/cm³": 6.03, "sites": "7 in 7 cells, each an O that was chosen beside its cell's widest void", "of_which_had_their_hops_searched,_and_so_could_settle_lower": 7, "mean_gap_eV": {"r²SCAN": 0.94, "HSE06": 2.06, "DD-PBE0": 2.76, "HISS": 2.94, "HSE06, relaxed": 2.1}, "the formation energy at charge 0, in eV": {"sites": 7, "mean": {"r²SCAN": 1.44, "HSE06": 1.89, "DD-PBE0": 1.87, "HISS": 1.72, "HSE06, relaxed": 1.89}, "standard_deviation": {"r²SCAN": 0.47, "HSE06": 0.48, "DD-PBE0": 0.48, "HISS": 0.47, "HSE06, relaxed": 0.47}, "least": {"r²SCAN": 1.03, "HSE06": 1.43, "DD-PBE0": 1.41, "HISS": 1.23, "HSE06, relaxed": 1.43}, "most": {"r²SCAN": 2.43, "HSE06": 2.86, "DD-PBE0": 2.84, "HISS": 2.6, "HSE06, relaxed": 2.86}}}